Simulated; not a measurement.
{"formula": "CsRhF4", "space_group": "P-1", "property": "elastic stiffness", "method": {"name": "r²SCAN, from the stresses under strains of about 1% with the atoms relaxed, at 0 K", "program": "dft", "known_error": "In our tests of r²SCAN on semiconductors and insulators without moments, the bulk modulus was typically 6% from the measured one (167 crystals), and the shear modulus 4%, mostly too high (57)."}, "notes": ["The constants are the independent ones, in Voigt's notation, with x along a and y in the plane of a and b.", "The first three moduli are a polycrystal's, as Hill's means of Reuss's and Voigt's bounds, and they give the sound speeds and the Debye temperature. The hydrostatic bulk modulus is a single crystal's, in the limit of zero pressure. The minimum conductivity is Cahill's estimate of what vibrations alone would carry in the same solid fully disordered, at high temperature, and isn't the crystal's.", "An elastically stable crystal can still have unstable vibrations.", "The remaining notes are on the crystal's structure and ground state.", "In our tests on compounds of Rh, Ir, Pd, Pt or Au with oxygen or a halogen, the gap in r²SCAN was typically 30 to 50% narrower than HSE06's, which may itself be too wide."], "caution": "Some of these results are doubtful; see the notes after them.", "values": {"bulk_modulus_GPa": 22.0, "shear_modulus_GPa": 8.9, "young_modulus_GPa": 23.5, "poisson_ratio": 0.32, "elastically_stable": true, "elastic_constants_GPa": {"C11": 57.8, "C12": 14.7, "C13": 14.9, "C22": 23.8, "C23": 19.0, "C33": 36.3, "C44": 12.6, "C55": 9.6, "C66": 7.3, "C14": 2.9, "C15": 1.6, "C16": -1.2, "C24": 2.7, "C25": -1.7, "C26": 1.4, "C34": 5.3, "C35": 1.3, "C36": 1.7, "C45": 0.2, "C46": -1.6, "C56": 3.4}, "density_g_per_cm3": 4.71, "hydrostatic_bulk_modulus_GPa": 20.1, "bulk_modulus_bounds_GPa": [20.1, 23.9], "shear_modulus_bounds_GPa": [7.3, 10.5], "universal_anisotropy_index": 2.4, "bulk_over_shear_modulus": 2.47, "young_moduli_along_x_y_z_GPa": [46.2, 11.8, 19.5], "linear_compressibilities_along_x_y_z_per_TPa": [6.43, 33.2, 10.1], "longitudinal_sound_speed_km_per_s": 2.68, "transverse_sound_speed_km_per_s": 1.37, "mean_sound_speed_km_per_s": 1.54, "debye_temperature_K": 174, "minimum_lattice_thermal_conductivity_W_per_m_K": 0.43}, "structure": {"cell": {"a": 5.209, "b": 6.531, "c": 7.451, "alpha": 110.97, "beta": 109.7, "gamma": 91.5}, "sites": [["Cs", "2i", 0.1053, 0.1803, 0.3634], ["Rh", "2i", 0.3055, 0.5939, 0.1083], ["F", "2i", 0.0503, 0.2921, 0.9745], ["F", "2i", 0.2725, 0.6374, 0.3704], ["F", "2i", 0.3514, 0.5409, 0.8334], ["F", "2i", 0.4707, 0.1145, 0.7662]], "relaxed_in": "r²SCAN", "starting_structure": "a guess, made by putting other elements into another crystal's structure, and relaxing or resizing it with learned potentials"}, "ground_state": {"method": "r²SCAN", "program": "dft", "energy_above_hull_meV_per_atom": 0, "magnetic_order": "none"}, "notes_on_the_results": {"notes": ["The crystal is so anisotropic that its polycrystal's shear modulus, and what follows from that, is only a rough guide."]}, "run_times": {"this_property": ["r²SCAN relaxation in a fixed cell for the elastic constants, 13 runs (12 atoms, 96 k-points): from 13 s (5 steps) to 32 s (3 steps) on 16 vCPUs (Intel Xeon), summing to 4.2 min."]}}